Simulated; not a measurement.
{"formula": "Ti5GaGe3", "space_group": "P6_3/mcm", "property": "magnetic ground state among collinear orders", "method": {"name": "r²SCAN", "program": "dft", "known_error": "On metals with no moment on V to Ni or in an f shell in our tests, it told rightly whether a magnet has a net moment or is an antiferromagnet in 4 of 7, gave moments to 7 of 18 that have no magnetic order, and made weak magnets' moments several times too large. Its competing phases and elements may have used any of our builds. Put on one zero, their energies agreed within 0.13 meV per atom in nine of ten, but about one magnetic run in fifty ended in another state."}, "notes": ["The moments are spins alone, and a site's is that within a sphere whose radius is about 0.4 of its atom's shortest bond.", "A label such as Ti1 counts that element's sites, in the structure's order."], "caution": "Some of these results are doubtful; see the notes after them.", "structure": {"cell": {"a": 7.796, "c": 5.337}, "sites": [["Ti", "4d", "1/3", "2/3", 0], ["Ti", "6g", 0.277, 0, 0.25], ["Ge", "6g", 0.6141, 0, 0.25], ["Ga", "2b", 0, 0, 0]], "relaxed_in": "r²SCAN", "starting_structure": "a guess, made by putting other elements into a known structure and scaling its cell"}, "values": {"magnetic_order": "antiferromagnetic", "kind_of_order_is_decided_in_this_method": false, "net_moment_μB_per_formula_unit": 0.0, "site_moments_μB": {"Ti1": [0.22, -0.22], "Ti2": [0.03, -0.03, 0.0]}, "list_of_orders": [{"order": "the ground state's order (spins opposed in half of the Ti1–Ti1 pairs at 2.67 Å and none at 4.50 Å)", "energy_meV_per_magnetic_atom": -2.5}, {"order": "spins opposed in half of the Ti1–Ti1 pairs at 2.67 Å and 1/3 at 4.50 Å", "energy_meV_per_magnetic_atom": -1.1}, {"order": "parallel spins (0.1 μB on Ti)", "energy_meV_per_magnetic_atom": 0}, {"order": "no moments", "energy_meV_per_magnetic_atom": 1.5}]}, "ground_state": {"method": "r²SCAN", "program": "dft", "energy_above_hull_meV_per_atom": 18}, "notes_on_the_results": {"notes": ["By their coarse meshes of k-points, the list's energies can be several meV off.", "The magnetic order is undecided, since the lowest states are too close to rank with confidence. The values are for one of them. Spins are opposed in half of the Ti1–Ti1 pairs at 2.67 Å. The spins form (001) layers 2.7 Å apart, two up and two down. Only some starts reach its moments, and DFT often gives such a metal moments that the real one lacks, so this one's may not be real.", "This is the lowest state found from 14 collinear starts. The list's distances and energies, per magnetic atom, are from rougher runs with fewer k-points, on the structure relaxed from parallel spins. With the two compared states relaxed and with the full k-points, this state lies 3.3 meV per magnetic atom below the state without moments. The atoms that count as magnetic here are 2/5 of the Ti."]}}